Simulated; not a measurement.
{"formula": "LiGd3SiS7", "space_group": "P6_3", "property": "effective masses", "method": {"name": "r²SCAN without spin–orbit coupling or phonons, as the bare bands' conductivity masses, averaged over each edge's carriers at 300 K", "program": "The DFT code and BoltzTraP2 26.3.1", "known_error": "We have no test on magnets, whose masses depend strongly on the functional."}, "notes": ["A carrier's mass is the harmonic mean over directions.", "The distance to the next band is the least at one k-point, among the states within 0.1 eV of the edge.", "The masses are averaged over magnetic domains.", "A density-of-states mass is that of one band with both spins which would hold as many carriers.", "Spin–orbit coupling on its heavy atoms can change the masses markedly.", "The moments are held in their order, which a real crystal may have lost at 300 K. Another order, even of nearly the same energy, can halve or double a heavy mass.", "Coordinates of k are in the reciprocal axes of the conventional cell.", "The remaining notes are on the crystal's structure and ground state.", "The gap in r²SCAN is typically 20 to 30% too narrow, by our tests.", "r²SCAN can choose the wrong magnetic order, or give one to a crystal that really has none."], "caution": "The crystal's structure or ground state is in some doubt; see the notes after the results.", "structure": {"cell": {"a": 9.949, "c": 5.706}, "sites": [["Li", "2a", 0, 0, 0], ["Gd", "6c", 0.1286, 0.358, 0.2695], ["Si", "2b", "1/3", "2/3", 0.8563], ["S", "2b", "1/3", "2/3", 0.4887], ["S", "6c", 0.0896, 0.2471, 0.7396], ["S", "6c", 0.1083, 0.5854, 1.0024]], "relaxed_in": "r²SCAN", "starting_structure": "a guess, made by putting other elements into another crystal's structure, and relaxing or resizing it with learned potentials"}, "values": {"electron_mass_mₑ": 1.4, "electron_masses_by_direction_mₑ": {"in the ab plane": 1.6, "along c": 1.1}, "electron_density_of_states_mass_mₑ": 1.3, "effective_density_of_conduction_states_at_300_K_per_cm3": 3.6e+19, "conduction_bottom_at": "near k = (0.3, 0.33, 0)", "distance_to_the_next_conduction_band_of_its_spin_eV": 0.1, "distance_to_the_conduction_bottom_of_the_other_spin_eV": 0.06, "hole_mass_mₑ": 1.7, "hole_masses_by_direction_mₑ": {"in the ab plane": 4.0, "along c": 0.77}, "hole_density_of_states_mass_mₑ": 1.9, "effective_density_of_valence_states_at_300_K_per_cm3": 6.8e+19, "valence_top_at": "Γ", "distance_to_the_next_valence_band_of_its_spin_eV": 0.0, "distance_to_the_valence_top_of_the_other_spin_eV": 0.02}, "ground_state": {"method": "r²SCAN", "program": "dft", "energy_above_hull_meV_per_atom": 0, "magnetic_order": "ferrimagnetic", "kind_of_order_is_decided_in_this_method": false}, "notes_on_the_results": {"notes": ["The remaining notes are on the crystal's structure and ground state.", "The magnetic order is undecided, since the lowest states are too close to rank with confidence."]}, "run_times": {"this_property": ["r²SCAN single point with band energies, 10 runs (24 atoms, 112 k-points, spin-polarised): from 47 s (bands at 1 k-point) to 4.1 min (bands at 254 k-points) on 16 vCPUs, summing to 23 min.", "BoltzTraP2, band interpolation and Boltzmann transport (24 atoms, 50 bands, 583 irreducible k-points): 77 s on 4 vCPUs (Intel Xeon).", "Together these used 6.1 vCPU-hours."]}}